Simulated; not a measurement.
{"series": "Pairs of Ca on a site of Ga with a defect on a site of O in β-Ga2O3, at the charge +2", "what_changes": "the partner", "about": "These values are gathered from the members' own records, and the series may have further members that aren't given here. A pair of members is compared in the methods that have both. The methods disagree on it if two put it in opposite orders, each by more than any stated margin, and it's otherwise too close to tell if one is within that margin. Signs are counted likewise. A percentage is null where the mean size is within the margin. Agreement between methods doesn't show that they're right.", "quantities": [{"quantity": "the relaxation volume with the Fermi level tied to the conduction band's edge, in Å³", "methods_and_checks": ["Plane-wave PAW DFT, from supercells' stresses, with each method on its own lattice. Against measurements, and as a share of their mean size, HSE06 missed the volumes of 12 dopants in Si, Ge, GaAs and diamond by 20% on average, the pressure shifts of 16 levels in Si, Ge, GaAs and InP by 19%, and the traceless dipoles of 6 defects in Si and diamond by 26%, with every clear sign right. Most of those levels' shifts are largely the band's own. No other host was checked, and so no oxide or nitride."], "members": [{"member": "Cl on a site of O", "HSE06": 35.0, "DD-r²SCAN": 34.0, "r²SCAN": 33.6, "HSEsol": 33.2}, {"member": "a vacancy of O", "HSE06": 20.3, "DD-r²SCAN": 19.5, "r²SCAN": 19.0}], "agreement": {"margin": 0.7, "all methods": {"on_each_member's_sign": {"agree": 2, "disagree": 0}, "on_each_pair's_order": {"agree": 1, "disagree": 0}}, "DD-r²SCAN against HSE06": {"on_each_member's_sign": {"agree": 2, "disagree": 0}, "on_each_pair's_order": {"agree": 1, "disagree": 0}, "mean_difference": -0.9, "mean_absolute_difference_as_percent_of_the_mean_size": 3.3, "mean_absolute_difference_in_changes_between_members_as_percent_of_their_mean_size": 1.4}, "r²SCAN against HSE06": {"on_each_member's_sign": {"agree": 2, "disagree": 0}, "on_each_pair's_order": {"agree": 1, "disagree": 0}, "mean_difference": -1.35, "mean_absolute_difference_as_percent_of_the_mean_size": 4.9, "mean_absolute_difference_in_changes_between_members_as_percent_of_their_mean_size": 0.7}}}]}